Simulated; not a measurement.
{"material": "P4mm BaTiO₃(100) on Pmn2₁ AgCu₂PS₄(010)", "family": "junctions of semiconductors and insulators", "design": {"substrate": "AgCu2PS4", "film": "BaTiO3", "fit": 1}, "method": "One abrupt interface between two stoichiometric slabs in vacuum, at 0 K, with the film strained to the substrate. The bulk runs that line the slabs up are on that build too, but HSE06's edges are from an earlier one, and keep the places that they have there against the middle of r²SCAN+rVV10's gap. Indices are on the axes of each space group's standard setting. Each crystal was relaxed beforehand in r²SCAN+rVV10 in VASP. The learned potential PET-MAD ranked its faces and endings, and with D3 chose the arrangement, and but for magnetic metals and some other magnets set the film's thinning and inner displacements and each slab's far face, which DFT at first holds as they are. On earlier builds of our DFT code (PAW, 480 eV, dipole correction), r²SCAN+rVV10 first relaxed up to 6 Å on each side of the interface, and the same atoms of each slab alone, for up to three pairs of endings. The reported pair is the one that then had the highest work of separation less the cost of its two cuts, which is the potential's less what the bare slabs gain in DFT. Our DFT code's own optimiser moved every atom of the film, in the joined cell and alone, and the substrate's outer layers in the joined cell. The bare substrate stayed as it was. Band edges are those of the unstrained bulk crystals in HSE06, plus any spin–orbit shift, lined up by the atoms' potentials in each slab's middle, and followed to the interface along any field there. The spin–orbit shifts of AgCu₂PS₄ and BaTiO₃ are from r²SCAN in VASP.", "check_against_measurements": {"summary": "The valence offsets were compared with published measurements on 103 pairs, whatever face was measured, and the conduction offsets on 40, many of them derived from measured gaps. They were 0.91 and 0.93 eV off (root mean square). Half of the valence offsets were within 0.38 eV, but 19 missed by over 1 eV, and the worst by 3.9 eV. Sorted afterwards, those with a face that is said to be made neutral by a partly filled plane, or with a warning of a field, did no better than predicting no change, and those with a gap of over 6 eV were about 1.2 eV off. The work and the dipole are unchecked. About a fifth of the library was added after this comparison: most of its magnets, ordered alloys and semimetals, every crystal of over 24 atoms, and those with Pr, Nd or a noble gas.", "properties": {"valence offset": {"bar": "missed, with a mean error in a change of 0.92 eV, against a bar of 0.35 and 1.76 for predicting no change", "least_change_taken_as_resolved": "0.95 eV"}, "conduction offset": {"bar": "missed, with a mean error in a change of 0.70 eV, against a bar of 0.35 and 1.42 for predicting no change", "least_change_taken_as_resolved": "0.95 eV"}}}, "warnings": ["Nothing tests how far the two crystals would react in time, or whether this interface could be grown. Other faces, endings or oxygen contents can give very different values."], "caution": "Some of these results are doubtful; see the notes after them.", "substrate": {"formula": "AgCu2PS4", "space_group": "Pmn2_1", "lattice_lengths_A": [7.581, 6.244, 6.148], "face": "(010)", "cells_in_the_ending": 1, "outer_planes_before_relaxing": "Cu₂S₂, PS at 0.8 Å, AgS at 1.2 Å, AgS at 3.0 Å", "on_the_relaxed_bare_face": "each element's outermost atom lies at a depth of 0.0 Å for S, 0.8 Å for Cu, 0.9 Å for P and 1.2 Å for Ag", "hse06_gap_eV": 2.49, "r2scan_rvv10_gap_without_spin_orbit_coupling_eV": 1.59, "spin_orbit_coupling_included": true, "bare_ionisation_energy_eV": 5.95, "bare_electron_affinity_eV": 3.46}, "film": {"formula": "BaTiO3", "space_group": "P4mm", "lattice_lengths_A": [3.976, 3.976, 4.038], "face": "(100)", "cells_in_the_ending": 1, "outer_planes_before_relaxing": "TiO₂, BaO at 2.0 Å", "on_the_relaxed_bare_face": "each element's outermost atom lies at a depth of 0.0 Å for O, 0.2 Å for Ti and 2.0 Å for Ba", "note": "The lattice lengths are the unstrained crystal's, and the bare levels the strained film's.", "hse06_gap_eV": 3.28, "r2scan_rvv10_gap_without_spin_orbit_coupling_eV": 2.21, "spin_orbit_coupling_included": true, "bare_ionisation_energy_eV": 7.41, "bare_electron_affinity_eV": 4.12}, "fit": "6 cells of BaTiO₃(100) on 2 of AgCu₂PS₄(010), with [010] along [100], in 93.2 Å² and 246 atoms; the film is strained by +1.5% and −4.7% in the plane, and started at +3.2% along its normal", "values": {"valence_offset_eV": null, "conduction_offset_eV": null, "work_of_separation_J_per_m2": null, "shortest_distance_across_A": 1.95, "interface_dipole_eV": null, "alignment": null}, "standard_errors": {}, "definitions": {"valence_offset_eV": "The film's valence edge less the substrate's.", "conduction_offset_eV": "The film's conduction edge less the substrate's.", "work_of_separation_J_per_m2": "The energy to part the interface into two relaxed slabs, with the film still strained.", "shortest_distance_across_A": "The shortest distance between an atom of the substrate and one of the film.", "interface_dipole_eV": "How far joining raises the film's levels against the substrate's, from where a common vacuum level puts them."}, "search": ["AgCu₂PS₄ ends, before relaxing and in one cell of its face, in Cu₂S₂, PS at 0.8 Å, AgS at 1.2 Å, AgS at 3.0 Å", "BaTiO₃ ends, before relaxing and in one cell of its face, in TiO₂, BaO at 2.0 Å"], "other_endings": ["ranked 0.27 J/m² behind, while the films were nearly rigid, was the pair with BaTiO₃ ending in BaO, TiO₂ at 2.0 Å", "only the first pair of endings had its film freed, so the others' values aren't given"], "bonding": "shortest distance across 1.95 Å (O–Cu, the film's atom first); contacts within 1.17 times their covalent radii and 0.7 Å of both atoms' shortest: O–Cu 3.2 per nm² at 1.95–2.02 Å, Ti–S 4.3 per nm² at 2.53–2.85 Å, Ti–Cu 1.1 per nm² at 3.39 Å", "structure": {"cell_A": [[0.0, 7.581, 0.0], [-12.296, 0.0, 0.0], [0.0, 0.0, 50.4]], "symbols": "S S Cu Cu S P Ag S S Ag P S Cu Cu S S S S Cu Cu S P Ag S S Ag P S Cu Cu S S S S Cu Cu S P Ag S S Ag P S Cu Cu S S S S Cu Cu S P Ag S S Ag P S Cu Cu S S S S Cu Cu S P Ag S S Ag P S Cu Cu S S S S Cu Cu S P Ag S S Ag P S Cu Cu S S Ba O Ti O O Ba O Ti O O Ba O Ti O O Ba O Ti O O Ba O Ti O O Ba O Ti O O Ba O Ti O O Ba O Ti O O Ba O Ti O O Ba O Ti O O Ba O Ti O O Ba O Ti O O Ba O Ti O O Ba O Ti O O Ba O Ti O O Ba O Ti O O Ba O Ti O O Ba O Ti O O Ba O Ti O O Ba O Ti O O Ba O Ti O O Ba O Ti O O Ba O Ti O O Ba O Ti O O Ba O Ti O O Ba O Ti O O Ba O Ti O O Ba O Ti O O Ba O Ti O O Ba O Ti O O", "substrate_atoms": 96, "positions_from_the_learned_potential_A": [[-0.81, 2.13, 6.51], [-0.81, 5.48, 6.52], [-2.88, 1.99, 7.31], [-2.89, 5.6, 7.32], [-4.13, 3.8, 7.02], [-0.05, 3.8, 7.42], [-6.21, 0.01, 7.75], [-3.68, 0.01, 7.94], [-0.53, 3.79, 9.48], [-3.07, 3.79, 9.49], [-3.1, 0.0, 9.93], [-1.04, 7.58, 10.12], [-6.14, 1.93, 10.65], [-6.14, 5.64, 10.66], [-3.87, 1.7, 10.83], [-3.87, 5.89, 10.83], [-0.79, 2.12, 12.82], [-0.79, 5.47, 12.82], [-3.04, 1.88, 12.96], [-3.04, 5.71, 12.96], [-4.11, 3.79, 13.56], [-0.02, 3.79, 13.76], [-6.14, 0.0, 14.01], [-3.64, 0.0, 14.11], [-0.56, 3.79, 15.77], [-3.06, 3.79, 15.87], [-3.1, 0.0, 16.11], [-1.04, 0.0, 16.32], [-6.12, 1.92, 16.91], [-6.12, 5.67, 16.91], [-3.86, 1.68, 17.06], [-3.86, 5.91, 17.06], [-0.76, 2.08, 19.09], [-0.78, 5.43, 19.06], [-3.03, 1.93, 19.17], [-3.05, 5.69, 19.2], [-4.05, 3.8, 19.87], [-12.27, 3.77, 20.01], [-6.02, 0.01, 20.15], [-3.54, 0.02, 20.27], [-0.39, 3.81, 22.05], [-2.85, 3.9, 22.3], [-3.2, 0.04, 22.35], [-1.18, 7.38, 22.72], [-6.42, 1.97, 23.42], [-6.42, 5.81, 23.39], [-4.06, 1.78, 22.98], [-4.11, 5.93, 23.04], [-6.96, 2.13, 6.51], [-6.96, 5.48, 6.52], [-9.03, 1.99, 7.31], [-9.03, 5.6, 7.32], [-10.28, 3.8, 7.02], [-6.2, 3.8, 7.42], [-0.06, 0.01, 7.75], [-9.83, 0.01, 7.94], [-6.68, 3.79, 9.48], [-9.22, 3.79, 9.49], [-9.24, 0.0, 9.93], [-7.18, 7.58, 10.12], [-12.28, 1.93, 10.65], [-12.29, 5.64, 10.66], [-10.02, 1.7, 10.83], [-10.02, 5.89, 10.83], [-6.93, 2.12, 12.82], [-6.93, 5.47, 12.82], [-9.19, 1.88, 12.96], [-9.19, 5.71, 12.96], [-10.26, 3.79, 13.56], [-6.17, 3.79, 13.76], [-12.28, 0.0, 14.01], [-9.79, 0.0, 14.11], [-6.71, 3.79, 15.77], [-9.21, 3.79, 15.87], [-9.25, 0.0, 16.11], [-7.19, 0.0, 16.32], [-12.27, 1.92, 16.91], [-12.27, 5.67, 16.91], [-10.01, 1.68, 17.06], [-10.01, 5.91, 17.06], [-6.9, 2.16, 19.1], [-6.88, 5.46, 19.09], [-9.14, 1.86, 19.21], [-9.12, 5.69, 19.16], [-10.24, 3.79, 19.64], [-6.1, 3.81, 20.11], [-0.06, 7.47, 20.42], [-9.83, 7.54, 20.19], [-6.64, 3.86, 22.13], [-9.05, 3.38, 21.83], [-9.21, 7.52, 22.17], [-7.17, 0.13, 22.39], [-0.03, 1.65, 22.51], [-11.39, 4.74, 23.96], [-10.13, 1.52, 23.06], [-9.6, 5.68, 22.97], [-6.82, 0.23, 43.89], [-8.81, 2.13, 43.89], [-8.91, 2.13, 42.01], [-10.8, 2.13, 41.98], [-8.76, 0.23, 41.91], [-6.81, 0.23, 39.89], [-8.81, 2.13, 39.86], [-8.91, 2.1, 37.97], [-10.76, 2.15, 37.84], [-8.72, 0.25, 37.77], [-6.8, 0.23, 35.84], [-8.79, 2.14, 35.69], [-8.91, 2.1, 33.87], [-10.76, 2.15, 33.74], [-8.72, 0.25, 33.66], [-6.8, 0.23, 31.73], [-8.79, 2.14, 31.59], [-8.88, 2.13, 29.72], [-10.71, 2.12, 29.63], [-8.67, 0.23, 29.54], [-6.76, 0.24, 27.45], [-8.74, 2.13, 27.47], [-9.04, 2.13, 25.64], [-10.82, 2.18, 25.73], [-8.71, 0.2, 25.46], [-10.92, 0.23, 43.89], [-0.61, 2.13, 43.89], [-0.71, 2.13, 42.01], [-2.61, 2.13, 41.98], [-0.56, 0.23, 41.91], [-10.91, 0.23, 39.89], [-0.61, 2.13, 39.86], [-0.71, 2.1, 37.97], [-2.56, 2.15, 37.84], [-0.52, 0.25, 37.77], [-10.9, 0.23, 35.84], [-0.59, 2.14, 35.69], [-0.71, 2.1, 33.87], [-2.56, 2.15, 33.74], [-0.52, 0.25, 33.66], [-10.9, 0.23, 31.73], [-0.59, 2.14, 31.59], [-0.72, 2.14, 29.73], [-2.55, 2.14, 29.66], [-0.5, 0.24, 29.55], [-10.86, 0.23, 27.63], [-0.58, 2.24, 27.58], [-0.68, 2.15, 25.76], [-2.47, 2.16, 25.67], [-0.48, 0.27, 25.64], [-2.73, 0.23, 43.89], [-4.71, 2.13, 43.89], [-4.81, 2.13, 42.01], [-6.71, 2.13, 41.98], [-4.66, 0.23, 41.91], [-2.71, 0.23, 39.89], [-4.71, 2.13, 39.86], [-4.81, 2.1, 37.97], [-6.66, 2.15, 37.84], [-4.62, 0.25, 37.77], [-2.7, 0.23, 35.84], [-4.69, 2.14, 35.69], [-4.81, 2.1, 33.87], [-6.66, 2.15, 33.74], [-4.62, 0.25, 33.66], [-2.7, 0.23, 31.73], [-4.69, 2.14, 31.59], [-4.85, 2.13, 29.72], [-6.67, 2.13, 29.62], [-4.62, 0.24, 29.57], [-2.7, 0.25, 27.65], [-4.69, 2.15, 27.52], [-4.63, 2.15, 25.64], [-6.47, 2.12, 25.35], [-4.51, 0.2, 25.6], [-6.82, 4.02, 43.89], [-8.81, 5.92, 43.89], [-8.91, 5.92, 42.01], [-10.8, 5.92, 41.98], [-8.76, 4.02, 41.91], [-6.81, 4.02, 39.89], [-8.81, 5.92, 39.86], [-8.91, 5.89, 37.97], [-10.76, 5.95, 37.84], [-8.72, 4.04, 37.77], [-6.8, 4.02, 35.84], [-8.79, 5.93, 35.69], [-8.91, 5.89, 33.87], [-10.76, 5.95, 33.74], [-8.72, 4.04, 33.66], [-6.8, 4.02, 31.73], [-8.79, 5.93, 31.59], [-8.87, 5.92, 29.73], [-10.71, 5.93, 29.64], [-8.69, 4.02, 29.55], [-6.77, 4.01, 27.45], [-8.74, 5.89, 27.45], [-8.95, 5.92, 25.61], [-10.79, 5.88, 25.64], [-8.72, 3.97, 25.36], [-10.92, 4.02, 43.89], [-0.61, 5.92, 43.89], [-0.71, 5.92, 42.01], [-2.61, 5.92, 41.98], [-0.56, 4.02, 41.91], [-10.91, 4.02, 39.89], [-0.61, 5.92, 39.86], [-0.71, 5.89, 37.97], [-2.56, 5.95, 37.84], [-0.52, 4.04, 37.77], [-10.9, 4.02, 35.84], [-0.59, 5.93, 35.69], [-0.71, 5.89, 33.87], [-2.56, 5.95, 33.74], [-0.52, 4.04, 33.66], [-10.9, 4.02, 31.73], [-0.59, 5.93, 31.59], [-0.72, 5.92, 29.73], [-2.55, 5.93, 29.65], [-0.49, 4.03, 29.62], [-10.84, 4.04, 27.66], [-0.57, 5.85, 27.58], [-0.75, 5.99, 25.76], [-2.51, 5.93, 25.71], [-0.44, 4.08, 25.2], [-2.73, 4.02, 43.89], [-4.71, 5.92, 43.89], [-4.81, 5.92, 42.01], [-6.71, 5.92, 41.98], [-4.66, 4.02, 41.91], [-2.71, 4.02, 39.89], [-4.71, 5.92, 39.86], [-4.81, 5.89, 37.97], [-6.66, 5.95, 37.84], [-4.62, 4.04, 37.77], [-2.7, 4.02, 35.84], [-4.69, 5.93, 35.69], [-4.81, 5.89, 33.87], [-6.66, 5.95, 33.74], [-4.62, 4.04, 33.66], [-2.7, 4.02, 31.73], [-4.69, 5.93, 31.59], [-4.85, 5.92, 29.71], [-6.67, 5.92, 29.63], [-4.62, 4.02, 29.59], [-2.72, 4.03, 27.65], [-4.72, 5.89, 27.54], [-4.67, 5.93, 25.66], [-6.54, 5.87, 25.37], [-4.47, 4.01, 25.47]], "relaxed_positions_A": [[-0.81, 2.13, 6.51], [-0.81, 5.48, 6.52], [-2.88, 1.99, 7.31], [-2.89, 5.6, 7.32], [-4.13, 3.8, 7.02], [-0.05, 3.8, 7.42], [-6.21, 0.01, 7.75], [-3.68, 0.01, 7.94], [-0.53, 3.79, 9.48], [-3.07, 3.79, 9.49], [-3.1, 0.0, 9.93], [-1.04, 7.58, 10.12], [-6.14, 1.93, 10.65], [-6.14, 5.64, 10.66], [-3.87, 1.7, 10.83], [-3.87, 5.89, 10.83], [-0.79, 2.12, 12.82], [-0.79, 5.47, 12.82], [-3.04, 1.88, 12.96], [-3.04, 5.71, 12.96], [-4.11, 3.79, 13.56], [-0.02, 3.79, 13.76], [-6.14, 0.0, 14.01], [-3.64, 0.0, 14.11], [-0.56, 3.79, 15.77], [-3.06, 3.79, 15.87], [-3.1, 0.0, 16.11], [-1.04, 0.0, 16.32], [-6.12, 1.92, 16.91], [-6.12, 5.67, 16.91], [-3.86, 1.68, 17.06], [-3.86, 5.91, 17.06], [-0.76, 2.06, 19.05], [-0.78, 5.45, 19.06], [-3.02, 1.93, 19.18], [-3.04, 5.72, 19.21], [-4.1, 3.81, 19.8], [-12.29, 3.76, 19.95], [-6.05, 0.02, 20.2], [-3.55, 0.05, 20.33], [-0.53, 3.68, 21.97], [-2.97, 3.96, 22.09], [-3.1, 0.07, 22.37], [-1.09, 7.37, 22.73], [-6.24, 2.0, 23.41], [-6.26, 5.85, 23.43], [-3.96, 1.83, 23.06], [-4.01, 5.96, 23.13], [-6.96, 2.13, 6.51], [-6.96, 5.48, 6.52], [-9.03, 1.99, 7.31], [-9.03, 5.6, 7.32], [-10.28, 3.8, 7.02], [-6.2, 3.8, 7.42], [-0.06, 0.01, 7.75], [-9.83, 0.01, 7.94], [-6.68, 3.79, 9.48], [-9.22, 3.79, 9.49], [-9.24, 0.0, 9.93], [-7.18, 7.58, 10.12], [-12.28, 1.93, 10.65], [-12.29, 5.64, 10.66], [-10.02, 1.7, 10.83], [-10.02, 5.89, 10.83], [-6.93, 2.12, 12.82], [-6.93, 5.47, 12.82], [-9.19, 1.88, 12.96], [-9.19, 5.71, 12.96], [-10.26, 3.79, 13.56], [-6.17, 3.79, 13.76], [-12.28, 0.0, 14.01], [-9.79, 0.0, 14.11], [-6.71, 3.79, 15.77], [-9.21, 3.79, 15.87], [-9.25, 0.0, 16.11], [-7.19, 0.0, 16.32], [-12.27, 1.92, 16.91], [-12.27, 5.67, 16.91], [-10.01, 1.68, 17.06], [-10.01, 5.91, 17.06], [-6.91, 2.15, 19.11], [-6.9, 5.49, 19.1], [-9.15, 1.87, 19.19], [-9.15, 5.69, 19.18], [-10.24, 3.78, 19.71], [-6.15, 3.83, 20.1], [-0.03, 7.5, 20.38], [-9.8, 7.56, 20.25], [-6.66, 3.89, 22.15], [-9.14, 3.75, 21.98], [-9.2, 7.6, 22.24], [-7.15, 0.13, 22.49], [0.1, 1.61, 22.54], [-11.71, 4.71, 23.59], [-10.03, 1.68, 23.11], [-9.81, 5.87, 23.18], [-6.52, 0.32, 43.87], [-8.59, 2.22, 43.87], [-8.67, 2.22, 42.0], [-10.55, 2.22, 41.95], [-8.52, 0.32, 41.89], [-6.57, 0.32, 39.84], [-8.59, 2.22, 39.81], [-8.7, 2.22, 37.91], [-10.54, 2.22, 37.84], [-8.51, 0.32, 37.78], [-6.59, 0.32, 35.77], [-8.58, 2.22, 35.73], [-8.7, 2.21, 33.83], [-10.54, 2.22, 33.76], [-8.51, 0.32, 33.7], [-6.6, 0.32, 31.67], [-8.56, 2.21, 31.64], [-8.69, 2.21, 29.75], [-10.53, 2.21, 29.71], [-8.49, 0.32, 29.6], [-6.62, 0.31, 27.42], [-8.57, 2.22, 27.53], [-8.91, 2.21, 25.68], [-10.67, 2.26, 25.82], [-8.57, 0.3, 25.56], [-10.7, 0.32, 43.84], [-0.36, 2.22, 43.87], [-0.51, 2.22, 41.99], [-2.36, 2.22, 41.97], [-0.31, 0.32, 41.89], [-10.68, 0.32, 39.87], [-0.39, 2.22, 39.83], [-0.51, 2.22, 37.91], [-2.35, 2.22, 37.86], [-0.31, 0.32, 37.81], [-10.69, 0.32, 35.81], [-0.39, 2.22, 35.76], [-0.51, 2.21, 33.84], [-2.35, 2.21, 33.78], [-0.31, 0.32, 33.75], [-10.67, 0.32, 31.74], [-0.39, 2.2, 31.71], [-0.52, 2.22, 29.81], [-2.35, 2.22, 29.74], [-0.32, 0.33, 29.67], [-10.69, 0.33, 27.71], [-0.4, 2.32, 27.67], [-0.49, 2.23, 25.82], [-2.29, 2.25, 25.74], [-0.31, 0.35, 25.71], [-2.58, 0.32, 43.89], [-4.49, 2.22, 43.93], [-4.61, 2.22, 41.9], [-6.5, 2.22, 41.96], [-4.43, 0.32, 41.98], [-2.51, 0.32, 39.87], [-4.49, 2.22, 39.99], [-4.61, 2.22, 37.76], [-6.46, 2.22, 37.85], [-4.41, 0.32, 37.94], [-2.49, 0.32, 35.81], [-4.49, 2.22, 35.92], [-4.62, 2.21, 33.66], [-6.45, 2.21, 33.77], [-4.41, 0.32, 33.86], [-2.51, 0.32, 31.74], [-4.5, 2.21, 31.82], [-4.65, 2.21, 29.55], [-6.45, 2.21, 29.64], [-4.42, 0.32, 29.75], [-2.47, 0.33, 27.68], [-4.49, 2.21, 27.68], [-4.43, 2.2, 25.58], [-6.26, 2.18, 25.39], [-4.32, 0.28, 25.74], [-6.52, 4.11, 43.87], [-8.59, 6.01, 43.87], [-8.67, 6.01, 42.0], [-10.55, 6.01, 41.95], [-8.52, 4.11, 41.89], [-6.57, 4.11, 39.84], [-8.58, 6.01, 39.81], [-8.7, 6.01, 37.9], [-10.54, 6.01, 37.84], [-8.51, 4.11, 37.78], [-6.59, 4.11, 35.77], [-8.58, 6.01, 35.73], [-8.7, 6.01, 33.82], [-10.54, 6.01, 33.76], [-8.5, 4.11, 33.7], [-6.6, 4.11, 31.67], [-8.56, 6.01, 31.65], [-8.68, 6.0, 29.72], [-10.52, 6.01, 29.71], [-8.49, 4.1, 29.61], [-6.62, 4.08, 27.41], [-8.54, 5.98, 27.58], [-8.89, 6.01, 25.69], [-10.64, 6.01, 25.89], [-8.57, 4.08, 25.46], [-10.7, 4.11, 43.84], [-0.37, 6.01, 43.87], [-0.51, 6.01, 41.99], [-2.36, 6.01, 41.97], [-0.31, 4.11, 41.89], [-10.68, 4.11, 39.87], [-0.39, 6.01, 39.83], [-0.51, 6.01, 37.9], [-2.35, 6.01, 37.86], [-0.31, 4.11, 37.81], [-10.69, 4.11, 35.81], [-0.39, 6.0, 35.76], [-0.52, 6.01, 33.83], [-2.35, 6.01, 33.78], [-0.31, 4.11, 33.74], [-10.67, 4.12, 31.74], [-0.39, 6.02, 31.71], [-0.53, 6.01, 29.8], [-2.36, 6.01, 29.74], [-0.31, 4.11, 29.74], [-10.67, 4.12, 27.73], [-0.41, 5.94, 27.7], [-0.53, 6.05, 25.84], [-2.31, 5.99, 25.8], [-0.23, 4.18, 25.29], [-2.58, 4.11, 43.89], [-4.49, 6.01, 43.93], [-4.61, 6.01, 41.9], [-6.5, 6.01, 41.96], [-4.43, 4.11, 41.98], [-2.51, 4.11, 39.87], [-4.49, 6.01, 39.99], [-4.61, 6.01, 37.76], [-6.46, 6.01, 37.85], [-4.41, 4.11, 37.94], [-2.49, 4.11, 35.81], [-4.49, 6.01, 35.92], [-4.62, 6.0, 33.66], [-6.45, 6.01, 33.77], [-4.41, 4.11, 33.86], [-2.5, 4.11, 31.74], [-4.5, 6.0, 31.82], [-4.64, 6.0, 29.56], [-6.45, 6.0, 29.66], [-4.42, 4.1, 29.76], [-2.5, 4.11, 27.68], [-4.5, 5.97, 27.7], [-4.47, 6.0, 25.61], [-6.29, 5.96, 25.44], [-4.31, 4.08, 25.63]], "largest_force_eV_per_A": 0.033}, "notes_on_the_results": {"warnings": ["Alone, the slab of BaTiO₃ carries a field, by which its bare levels were moved 0.29 eV.", "In the slab of BaTiO₃, the elements' potentials have shifted from the bulk's by amounts that differ by 0.36 eV, and their mean places its edges.", "The film is thin, and has vacuum above it, so one under an electrode could keep more polarisation. Where the cell is wide enough, it may have lost its field by splitting into columns that are polarised in opposite directions, in a pattern that depends on the cell and can differ between the joined cell and the film alone. The comparison with measurements had nearly rigid films, and doesn't test a freed one.", "The pairs of endings were ranked with nearly rigid films, and another could come first if its film were freed too. The standard errors don't allow for that, or for a tie."], "why_null": "Values of valence_offset_eV, conduction_offset_eV, work_of_separation_J_per_m2, interface_dipole_eV and alignment that aren't known to be sound are left out."}, "run_times": ["structure search with the learned potential PET-MAD and D3 (246 atoms): 527 s on 16 vCPUs (AMD EPYC).", "r²SCAN+rVV10 potentials and edges of a bulk crystal in our DFT code, 2 runs (5 to 16 atoms): 7 to 9 s each on 16 vCPUs (AMD EPYC, Intel Xeon).", "HSE06 band edges of a bulk crystal in our DFT code, 2 runs (5 to 16 atoms): 14 to 15 s each on 16 vCPUs (AMD EPYC, Intel Xeon).", "r²SCAN+rVV10 relaxation of a slab in our DFT code, 2 runs (150 to 246 atoms): 1,717 to 10,975 s each on 16 vCPUs (Intel Xeon).", "r²SCAN+rVV10 single point of a slab in our DFT code, 2 runs (150 to 246 atoms): 816 to 8,748 s each on 16 vCPUs (Intel Xeon).", "r²SCAN+rVV10 relaxation of a slab in our DFT code, 3 runs (96 to 246 atoms): 122 to 1,354 s each on 16 vCPUs (Intel Xeon).", "r²SCAN+rVV10 single point of a slab in our DFT code, 3 runs (96 to 246 atoms): 108 to 531 s each on 16 vCPUs (AMD EPYC, Intel Xeon).", "r²SCAN+rVV10 single point of a slab in our DFT code, 2 runs (246 atoms): 1,045 to 1,121 s each on 32 vCPUs (Intel Xeon).", "r²SCAN+rVV10 single point of a slab in our DFT code (96 atoms): 207 s on 8 vCPUs (Intel Xeon).", "r²SCAN+rVV10 single point of a slab in our DFT code, 2 runs (150 atoms): 203 to 241 s each on 16 vCPUs (Intel Xeon).", "potentials and band edges of a bulk crystal in our DFT code, in r²SCAN+rVV10, 2 runs (5 to 16 atoms): 9 to 14 s each on 16 vCPUs (AMD EPYC, Intel Xeon).", "r²SCAN+rVV10 relaxation of a slab in our DFT code, by its own optimiser, 2 runs (150 to 246 atoms): 397 to 869 s each on 32 vCPUs (Intel Xeon).", "HSE06 band edges of AgCu₂PS₄, at listed points and over the zone, in our DFT code (16 atoms): 28 s on 16 vCPUs (AMD EPYC).", "HSE06 band edges of BaTiO₃, at listed points and over the zone, in our DFT code (5 atoms): 11 s on 16 vCPUs (AMD EPYC)."]}